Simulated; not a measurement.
{"material": "I4/mmm Pt₂Si(112) on Pm-3m TlCl(100)", "family": "metals on semiconductors and insulators", "design": {"substrate": "TlCl", "film": "Pt2Si", "fit": 1}, "method": "One abrupt interface between two stoichiometric slabs in vacuum, at 0 K, with the film strained to the substrate. Indices are on the axes of each space group's standard setting. Each crystal was relaxed beforehand in r²SCAN+rVV10 in VASP. The learned potential PET-MAD ranked its faces and endings, and with D3 chose the arrangement, and but for magnetic metals and some other magnets set the film's thinning and inner displacements and each slab's far face, which DFT holds as they are. r²SCAN+rVV10 in our DFT code (PAW, 480 eV, dipole correction) relaxed up to 6 Å on each side of the interface, and the same atoms of each slab alone, for up to three pairs of endings. The values are those of the pair with the highest work of separation less the cost of its two cuts, which is the potential's less what the bare slabs gain in DFT. Band edges are those of the unstrained bulk crystals in HSE06, plus any spin–orbit shift, lined up by the atoms' potentials in each slab's middle, and followed to the interface along any field there. The spin–orbit shifts of TlCl are HSE06's own, on that build. They're how far the whole zone's edges move, against the mean potential, when the coupling is turned on.", "check_against_measurements": {"summary": "The barriers were compared with published measurements on 249 pairs, whatever face was measured and with a pair's two barriers related by its measured gap, and were 0.45 eV off for electrons and 0.53 for holes (root mean square), with the largest misses on wide gaps. Their differences between two substrates under one metal beat predicting none, though for electrons only narrowly without the gaps of over 5 eV, but those between two metals on one substrate didn't: they were 0.44 eV off against 0.38, though 70% of those measured at 0.2 eV or more had the right sign. The works were compared with those of 62 pairs, mostly from liquid drops on ceramics or glass and then raised by 28% (the median by which the solid metals' calculated surface energies exceed their liquids' measured surface tensions), and were 0.76 J/m² too high on average, most of all on nitrides, SiC and diamond, and their differences were worse than predicting none (1.04 against 0.54 J/m²). The dipole is unchecked. Where two metals' barriers were calculated to differ by 0.65 eV or more, the measured difference was typically a third of that, so a ranking of metals is the calculation's, and may not hold in real contacts. The 25 electron barriers that were calculated at 0.6 eV or less, with 1.5 eV or more for holes, were 0.5 eV too low on average. About a fifth of the library was added after this comparison: most of its magnets, ordered alloys and semimetals, every crystal of over 24 atoms, and those with Pr, Nd or a noble gas. Eleven electron barriers with those metals, seven of them Cr's, were then 0.77 eV off, or 0.43 without Cr on BN, which was 2.2 eV too low. Three more were stopped unfinished.", "properties": {"electron barrier": {"bar": "missed, with an error in a change of substrate of 0.63 eV, against a bar of 0.40 and 1.31 for predicting no change", "least_change_taken_as_resolved": "0.65 eV"}, "hole barrier": {"bar": "missed, with an error in a change of substrate of 0.80 eV, against a bar of 0.40 and 1.71 for predicting no change", "least_change_taken_as_resolved": "0.8 eV"}}, "failed": {"a barrier's change between two metals on one substrate": "an error of 0.44 eV, against a bar of 0.40 and 0.38 for predicting no change", "work of separation": "an error in a change of 1.04 J/m², against a bar of 0.45 and 0.54 for predicting no change"}}, "known_limit": "Against measurements of liquid metals on crystals with a gap, this method's works of separation did worse than predicting no change. They are those of ideal, clean faces, and can be many times the measured ones, above all on diamond, SiC and nitrides.", "warnings": ["Nothing tests how far the two crystals would react in time, or whether this interface could be grown. Other faces, endings or oxygen contents can give very different values."], "caution": "Some of these results are doubtful; see the notes after them.", "substrate": {"formula": "TlCl", "space_group": "Pm-3m", "lattice_lengths_A": [3.796, 3.796, 3.796], "face": "(100)", "cells_in_the_ending": 2, "outer_planes_before_relaxing": "Tl, Cl₂ at 1.9 Å", "on_the_relaxed_bare_face": "each element's outermost atom lies at a depth of 0.0 Å for Tl and 1.5 Å for Cl", "hse06_gap_eV": 2.22, "r2scan_rvv10_gap_without_spin_orbit_coupling_eV": 2.37, "spin_orbit_coupling_included": true, "bare_ionisation_energy_eV": 5.14, "bare_electron_affinity_eV": 2.92}, "film": {"formula": "Pt2Si", "space_group": "I4/mmm", "lattice_lengths_A": [3.938, 3.938, 5.954], "face": "(112)", "cells_in_the_ending": 1, "outer_planes_before_relaxing": "Pt₂Si, Pt₂Si at 2.0 Å", "on_the_relaxed_bare_face": "each element's outermost atom lies at a depth of 0.0 Å for Si and 0.1 Å for Pt", "note": "The lattice lengths are the unstrained crystal's, and the bare levels the strained film's.", "bare_work_function_eV": 5.32}, "fit": "4 cells of Pt₂Si(112) on 6 of TlCl(100), with [1-10] along [011], in 86.5 Å² and 132 atoms; the film is strained by −1.2% and −3.6% in the plane and +2.2% along its normal", "values": {"electron_barrier_eV": 1.25, "hole_barrier_eV": 0.97, "work_of_separation_J_per_m2": 0.7, "shortest_distance_across_A": 2.78, "interface_dipole_eV": 1.16}, "standard_errors": {}, "definitions": {"electron_barrier_eV": "The substrate's conduction edge less the Fermi level.", "hole_barrier_eV": "The Fermi level less the substrate's valence edge.", "work_of_separation_J_per_m2": "The energy to part the interface into two relaxed slabs, with the film still strained.", "shortest_distance_across_A": "The shortest distance between an atom of the substrate and one of the film.", "interface_dipole_eV": "How far joining raises the film's levels against the substrate's, from where a common vacuum level puts them."}, "search": ["the learned potential PET-MAD, with D3's dispersion, relaxed 32 placings, and has a work of separation of 0.66 J/m² for this one", "TlCl(100) is made neutral by a partly filled outer plane, and ends, before relaxing and in 2 cells of its face, in Tl, Cl₂ at 1.9 Å", "Pt₂Si ends, before relaxing and in one cell of its face, in Pt₂Si, Pt₂Si at 2.0 Å"], "other_endings": [], "bonding": "shortest distance across 2.78 Å (Pt–Tl, the film's atom first); contacts within 1.17 times their covalent radii and 0.7 Å of both atoms' shortest: Pt–Tl 9.3 per nm² at 2.78–3.12 Å", "structure": {"cell_A": [[3.796, 3.796, 0.0], [-11.389, 11.389, 0.0], [0.0, 0.0, 44.8]], "symbols": "Tl Cl Cl Tl Tl Cl Cl Tl Tl Cl Cl Tl Tl Cl Cl Tl Tl Cl Cl Tl Tl Cl Cl Tl Tl Cl Cl Tl Tl Cl Cl Tl Tl Cl Cl Tl Tl Cl Cl Tl Tl Cl Cl Tl Tl Cl Cl Tl Tl Cl Cl Tl Tl Cl Cl Tl Tl Cl Cl Tl Pt Pt Si Pt Pt Si Pt Pt Si Pt Pt Si Pt Pt Si Pt Pt Si Pt Pt Si Pt Pt Si Pt Pt Si Pt Pt Si Pt Pt Si Pt Pt Si Pt Pt Si Pt Pt Si Pt Pt Si Pt Pt Si Pt Pt Si Pt Pt Si Pt Pt Si Pt Pt Si Pt Pt Si Pt Pt Si Pt Pt Si Pt Pt Si", "substrate_atoms": 60, "positions_from_the_learned_potential_A": [[-11.39, 11.39, 6.99], [-1.9, 5.69, 8.49], [-1.89, 1.91, 8.49], [3.79, 3.8, 10.71], [0.0, 3.8, 10.17], [-1.9, 5.69, 12.38], [1.9, 5.69, 12.38], [0.0, 0.0, 14.28], [-0.0, 3.8, 14.28], [-1.9, 5.69, 16.18], [1.9, 5.69, 16.18], [0.0, 0.0, 18.08], [-0.0, 3.8, 18.08], [-1.89, 5.63, 20.03], [1.88, 5.66, 20.02], [-7.61, 15.14, 22.25], [-0.06, 3.78, 21.84], [-2.12, 5.82, 23.96], [1.85, 5.59, 23.85], [-0.11, 3.56, 25.6], [-3.79, 3.79, 6.99], [-5.7, 9.49, 8.49], [-5.69, 5.7, 8.49], [-0.0, 7.59, 10.71], [-3.8, 7.6, 10.17], [-5.69, 9.49, 12.38], [-1.9, 9.49, 12.38], [-3.8, 3.8, 14.28], [-3.8, 7.59, 14.28], [-5.69, 9.49, 16.18], [-1.9, 9.49, 16.18], [-3.8, 3.8, 18.08], [-3.8, 7.59, 18.08], [-5.7, 9.45, 19.91], [-1.88, 9.44, 19.93], [-0.02, 7.53, 22.28], [-3.76, 7.52, 21.66], [-5.71, 9.43, 23.66], [-2.01, 9.48, 23.75], [-4.11, 7.53, 25.12], [-7.59, 7.59, 6.99], [-9.49, 13.28, 8.49], [-9.48, 9.5, 8.49], [-3.8, 11.39, 10.71], [-7.59, 11.39, 10.17], [-9.49, 13.29, 12.38], [-5.69, 13.29, 12.38], [-7.59, 7.59, 14.28], [-7.59, 11.39, 14.28], [-9.49, 13.29, 16.18], [-5.69, 13.29, 16.18], [-7.59, 7.59, 18.08], [-7.59, 11.39, 18.08], [1.86, 1.91, 20.05], [-5.73, 13.28, 19.93], [-3.81, 11.33, 21.97], [-7.61, 11.37, 21.66], [-9.28, 12.99, 24.01], [-5.64, 13.14, 23.76], [-7.61, 11.02, 25.15], [-6.98, 8.5, 37.72], [-5.09, 10.4, 37.72], [-7.46, 10.87, 37.81], [-6.48, 11.78, 35.69], [-8.37, 9.89, 35.69], [-4.1, 11.3, 35.74], [-6.89, 8.39, 33.64], [-4.98, 10.3, 33.64], [-7.36, 10.77, 33.65], [-6.35, 11.65, 31.59], [-8.24, 9.76, 31.59], [-3.98, 11.19, 31.57], [-6.78, 8.29, 29.54], [-4.88, 10.2, 29.52], [-7.25, 10.67, 29.49], [-6.27, 11.59, 27.47], [-8.2, 9.67, 27.51], [-3.9, 11.12, 27.44], [-9.83, 11.35, 37.72], [-7.94, 13.24, 37.72], [1.09, 2.33, 37.81], [2.06, 3.24, 35.69], [0.17, 1.34, 35.69], [-6.94, 14.15, 35.74], [-9.74, 11.24, 33.64], [-7.83, 13.14, 33.64], [1.18, 2.23, 33.65], [2.19, 3.11, 31.59], [0.3, 1.22, 31.59], [-6.82, 14.03, 31.58], [-9.63, 11.14, 29.55], [-7.72, 13.04, 29.55], [1.29, 2.13, 29.47], [2.27, 3.05, 27.48], [0.35, 1.14, 27.49], [-6.76, 13.97, 27.47], [-1.28, 2.81, 37.72], [0.61, 4.7, 37.72], [-1.76, 5.18, 37.81], [-0.78, 6.09, 35.69], [-2.68, 4.19, 35.69], [1.6, 5.61, 35.74], [-1.2, 2.7, 33.64], [0.71, 4.6, 33.64], [-1.66, 5.07, 33.65], [-0.67, 5.96, 31.59], [-2.55, 4.07, 31.59], [1.72, 5.49, 31.59], [-1.09, 2.6, 29.58], [0.81, 4.5, 29.57], [-1.56, 4.98, 29.48], [-0.58, 5.9, 27.49], [-2.49, 3.99, 27.5], [1.79, 5.42, 27.5], [-4.13, 5.65, 37.72], [-2.24, 7.55, 37.72], [-4.61, 8.03, 37.81], [-3.63, 8.93, 35.69], [-5.52, 7.04, 35.69], [-1.25, 8.46, 35.74], [-4.04, 5.54, 33.64], [-2.14, 7.45, 33.64], [-4.51, 7.92, 33.65], [-3.51, 8.81, 31.59], [-5.4, 6.92, 31.59], [-1.14, 8.34, 31.58], [-3.94, 5.45, 29.56], [-2.04, 7.35, 29.55], [-4.41, 7.83, 29.49], [-3.43, 8.75, 27.48], [-5.35, 6.83, 27.5], [-1.06, 8.27, 27.46]], "relaxed_positions_A": [[-11.39, 11.39, 6.99], [-1.9, 5.69, 8.49], [-1.89, 1.91, 8.49], [3.79, 3.8, 10.71], [0.0, 3.8, 10.17], [-1.9, 5.69, 12.38], [1.9, 5.69, 12.38], [0.0, 0.0, 14.28], [0.0, 3.8, 14.28], [-1.9, 5.69, 16.18], [1.9, 5.69, 16.18], [0.0, 0.0, 18.08], [0.0, 3.8, 18.08], [-1.88, 5.63, 20.02], [1.87, 5.66, 20.0], [-7.63, 15.15, 22.25], [-0.02, 3.75, 21.78], [-2.12, 5.81, 23.91], [1.82, 5.6, 23.87], [-0.13, 3.58, 25.57], [-3.79, 3.79, 6.99], [-5.7, 9.49, 8.49], [-5.69, 5.7, 8.49], [-0.0, 7.59, 10.71], [-3.8, 7.6, 10.17], [-5.69, 9.49, 12.38], [-1.9, 9.49, 12.38], [-3.8, 3.8, 14.28], [-3.8, 7.59, 14.28], [-5.69, 9.49, 16.18], [-1.9, 9.49, 16.18], [-3.8, 3.8, 18.08], [-3.8, 7.59, 18.08], [-5.7, 9.47, 19.9], [-1.88, 9.45, 19.94], [-0.0, 7.52, 22.24], [-3.76, 7.52, 21.61], [-5.72, 9.43, 23.71], [-1.98, 9.48, 23.71], [-4.06, 7.48, 25.15], [-7.59, 7.59, 6.99], [-9.49, 13.28, 8.49], [-9.48, 9.5, 8.49], [-3.8, 11.39, 10.71], [-7.59, 11.39, 10.17], [-9.49, 13.29, 12.38], [-5.69, 13.29, 12.38], [-7.59, 7.59, 14.28], [-7.59, 11.39, 14.28], [-9.49, 13.29, 16.18], [-5.69, 13.29, 16.18], [-7.59, 7.59, 18.08], [-7.59, 11.39, 18.08], [1.85, 1.9, 20.02], [-5.72, 13.29, 19.92], [-3.81, 11.34, 21.98], [-7.63, 11.4, 21.62], [-9.31, 13.01, 23.95], [-5.65, 13.16, 23.73], [-7.65, 11.07, 25.16], [-6.91, 8.47, 37.71], [-5.02, 10.36, 37.71], [-7.39, 10.84, 37.8], [-6.41, 11.74, 35.68], [-8.3, 9.85, 35.68], [-4.03, 11.27, 35.73], [-6.82, 8.35, 33.63], [-4.91, 10.26, 33.63], [-7.29, 10.73, 33.64], [-6.31, 11.65, 31.58], [-8.21, 9.76, 31.58], [-3.94, 11.18, 31.58], [-6.77, 8.32, 29.55], [-4.87, 10.21, 29.54], [-7.25, 10.7, 29.52], [-6.28, 11.63, 27.52], [-8.21, 9.71, 27.55], [-3.92, 11.15, 27.42], [-9.76, 11.31, 37.71], [-7.87, 13.21, 37.71], [1.15, 2.3, 37.8], [2.13, 3.2, 35.68], [0.24, 1.31, 35.68], [-6.87, 14.12, 35.73], [-9.67, 11.2, 33.63], [-7.76, 13.11, 33.63], [1.25, 2.19, 33.64], [2.23, 3.1, 31.58], [0.34, 1.22, 31.58], [-6.79, 14.03, 31.58], [-9.62, 11.17, 29.55], [-7.72, 13.07, 29.55], [1.29, 2.15, 29.48], [2.26, 3.09, 27.5], [0.35, 1.18, 27.5], [-6.77, 14.01, 27.45], [-1.21, 2.77, 37.71], [0.67, 4.66, 37.71], [-1.69, 5.14, 37.8], [-0.71, 6.05, 35.68], [-2.61, 4.16, 35.68], [1.67, 5.57, 35.73], [-1.13, 2.66, 33.63], [0.78, 4.57, 33.63], [-1.59, 5.04, 33.64], [-0.63, 5.96, 31.58], [-2.51, 4.07, 31.58], [1.75, 5.49, 31.59], [-1.07, 2.62, 29.57], [0.82, 4.52, 29.56], [-1.55, 4.99, 29.48], [-0.59, 5.94, 27.5], [-2.5, 4.03, 27.5], [1.78, 5.46, 27.5], [-4.06, 5.62, 37.71], [-2.17, 7.51, 37.71], [-4.54, 7.99, 37.8], [-3.56, 8.9, 35.68], [-5.45, 7.0, 35.68], [-1.18, 8.42, 35.73], [-3.97, 5.51, 33.63], [-2.07, 7.41, 33.63], [-4.44, 7.88, 33.64], [-3.47, 8.81, 31.58], [-5.36, 6.92, 31.58], [-1.09, 8.33, 31.58], [-3.92, 5.46, 29.55], [-2.02, 7.36, 29.55], [-4.39, 7.84, 29.52], [-3.43, 8.79, 27.52], [-5.36, 6.86, 27.54], [-1.06, 8.3, 27.44]], "largest_force_eV_per_A": 0.07}, "notes_on_the_results": {"warnings": ["TlCl's bare levels, and so the dipole, are those of its partly filled plane, and may be far from a real surface's. So may the line-up, where the crystals hardly bond.", "The comparison with measurements had no search of the whole zone, and took every spin–orbit shift from r²SCAN, so it doesn't test how the edges of TlCl are found here."]}, "run_times": ["structure search with the learned potential PET-MAD and D3 (132 atoms): 169 s on 16 vCPUs (Intel Xeon).", "r²SCAN+rVV10 potentials and edges of a bulk crystal in our DFT code (2 atoms): 4 s on 16 vCPUs (AMD EPYC).", "HSE06 band edges of a bulk crystal in our DFT code (2 atoms): 4 s on 16 vCPUs (AMD EPYC).", "r²SCAN+rVV10 relaxation of a slab in our DFT code, 3 runs (60 to 132 atoms): 98 to 620 s each on 16 vCPUs (Intel Xeon).", "r²SCAN+rVV10 single point of a slab in our DFT code, 3 runs (60 to 132 atoms): 64 to 645 s each on 16 vCPUs (Intel Xeon).", "HSE06 band edges of TlCl, at listed points and over the zone, in our DFT code (2 atoms): 6 s on 16 vCPUs (AMD EPYC).", "HSE06 band edges of TlCl over the zone, without and with spin–orbit coupling, each started from r²SCAN, in our DFT code (2 atoms): 19 s on 16 vCPUs (Intel Xeon)."]}